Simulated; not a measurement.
{"material": "Pm-3m YPt₃(110) on Pca2₁ HfO₂(110)", "family": "metals on semiconductors and insulators", "design": {"substrate": "HfO2 Pca2_1", "film": "YPt3", "fit": 1}, "method": "One abrupt interface between two stoichiometric slabs in vacuum, at 0 K, with the film strained to the substrate. Indices are on the axes of each space group's standard setting. Each crystal was relaxed beforehand in r²SCAN+rVV10 in VASP. The learned potential PET-MAD ranked its faces and endings, and with D3 chose the arrangement, and but for magnetic metals and some other magnets set the film's thinning and inner displacements and each slab's far face, which DFT holds as they are. r²SCAN+rVV10 in our DFT code (PAW, 480 eV, dipole correction) relaxed up to 6 Å on each side of the interface, and the same atoms of each slab alone, for up to three pairs of endings. The values are those of the pair with the highest work of separation less the cost of its two cuts, which is the potential's less what the bare slabs gain in DFT. Band edges are those of the unstrained bulk crystals in HSE06, plus any spin–orbit shift from r²SCAN in VASP, lined up by the atoms' potentials in each slab's middle, and followed to the interface along any field there.", "check_against_measurements": {"summary": "The barriers were compared with published measurements on 249 pairs, whatever face was measured and with a pair's two barriers related by its measured gap, and were 0.45 eV off for electrons and 0.53 for holes (root mean square), with the largest misses on wide gaps. Their differences between two substrates under one metal beat predicting none, though for electrons only narrowly without the gaps of over 5 eV, but those between two metals on one substrate didn't: they were 0.44 eV off against 0.38, though 70% of those measured at 0.2 eV or more had the right sign. The works were compared with those of 62 pairs, mostly from liquid drops on ceramics or glass and then raised by 28% (the median by which the solid metals' calculated surface energies exceed their liquids' measured surface tensions), and were 0.76 J/m² too high on average, most of all on nitrides, SiC and diamond, and their differences were worse than predicting none (1.04 against 0.54 J/m²). The dipole is unchecked. Where two metals' barriers were calculated to differ by 0.65 eV or more, the measured difference was typically a third of that, so a ranking of metals is the calculation's, and may not hold in real contacts. The 25 electron barriers that were calculated at 0.6 eV or less, with 1.5 eV or more for holes, were 0.5 eV too low on average. About a fifth of the library was added after this comparison: most of its magnets, ordered alloys and semimetals, every crystal of over 24 atoms, and those with Pr, Nd or a noble gas. Eleven electron barriers with those metals, seven of them Cr's, were then 0.77 eV off, or 0.43 without Cr on BN, which was 2.2 eV too low. Three more were stopped unfinished.", "properties": {"electron barrier": {"bar": "missed, with an error in a change of substrate of 0.63 eV, against a bar of 0.40 and 1.31 for predicting no change", "least_change_taken_as_resolved": "0.65 eV"}, "hole barrier": {"bar": "missed, with an error in a change of substrate of 0.80 eV, against a bar of 0.40 and 1.71 for predicting no change", "least_change_taken_as_resolved": "0.8 eV"}}, "failed": {"a barrier's change between two metals on one substrate": "an error of 0.44 eV, against a bar of 0.40 and 0.38 for predicting no change", "work of separation": "an error in a change of 1.04 J/m², against a bar of 0.45 and 0.54 for predicting no change"}}, "known_limit": "Against measurements of liquid metals on crystals with a gap, this method's works of separation did worse than predicting no change. They are those of ideal, clean faces, and can be many times the measured ones, above all on diamond, SiC and nitrides.", "warnings": ["Nothing tests how far the two crystals would react in time, or whether this interface could be grown. Other faces, endings or oxygen contents can give very different values."], "substrate": {"formula": "HfO2", "space_group": "Pca2_1", "lattice_lengths_A": [5.223, 5.015, 5.037], "face": "(110)", "cells_in_the_ending": 1, "outer_planes_before_relaxing": "HfO₃, Hf at 0.4 Å, O at 0.9 Å, O at 1.3 Å", "on_the_relaxed_bare_face": "each element's outermost atom lies at a depth of 0.0 Å for O and 0.4 Å for Hf", "hse06_gap_eV": 6.04, "r2scan_rvv10_gap_without_spin_orbit_coupling_eV": 4.95, "spin_orbit_coupling_included": true, "bare_ionisation_energy_eV": 7.11, "bare_electron_affinity_eV": 1.07}, "film": {"formula": "YPt3", "space_group": "Pm-3m", "lattice_lengths_A": [4.088, 4.088, 4.088], "face": "(110)", "cells_in_the_ending": 1, "outer_planes_before_relaxing": "Pt₂, YPt at 1.4 Å, Pt₂ at 2.9 Å", "on_the_relaxed_bare_face": "each element's outermost atom lies at a depth of 0.0 Å for Pt and 1.1 Å for Y", "note": "The lattice lengths are the unstrained crystal's, and the bare levels the strained film's.", "bare_work_function_eV": 4.82}, "fit": "3 cells of YPt₃(110) on 2 of HfO₂(110), with [1-11] along [1-10], in 72.9 Å² and 168 atoms; the film is strained by +2.2% and +0.6% in the plane and −0.9% along its normal", "values": {"electron_barrier_eV": 2.95, "hole_barrier_eV": 3.09, "work_of_separation_J_per_m2": 1.99, "shortest_distance_across_A": 2.04, "interface_dipole_eV": 0.81}, "standard_errors": {}, "definitions": {"electron_barrier_eV": "The substrate's conduction edge less the Fermi level.", "hole_barrier_eV": "The Fermi level less the substrate's valence edge.", "work_of_separation_J_per_m2": "The energy to part the interface into two relaxed slabs, with the film still strained.", "shortest_distance_across_A": "The shortest distance between an atom of the substrate and one of the film.", "interface_dipole_eV": "How far joining raises the film's levels against the substrate's, from where a common vacuum level puts them."}, "search": ["the learned potential PET-MAD, with D3's dispersion, relaxed 128 placings of 6 pairs of endings, and has a work of separation of 2.07 J/m² for this one", "HfO₂ ends, before relaxing and in one cell of its face, in HfO₃, Hf at 0.4 Å, O at 0.9 Å, O at 1.3 Å", "YPt₃ ends, before relaxing and in one cell of its face, in Pt₂, YPt at 1.4 Å, Pt₂ at 2.9 Å"], "other_endings": ["in the same DFT with HfO₂ ending in O, Hf₂O at 0.6 Å, O₂ at 0.9 Å, HfO₃ at 2.4 Å, which ranks 0.13 J/m² behind: electron barrier 2.72 eV, hole barrier 3.33 eV, dipole +0.97 eV and work of separation 1.99 J/m², with a bare ionisation energy of 7.18 eV for HfO₂ and Pt–O nearest across (its joined cell's furthest atom, of Pt, moved 0.41 Å)", "in the same DFT with YPt₃ ending in Pt, YPt at 1.4 Å, Pt₂ at 2.9 Å (the cut goes through a plane of Pt₂, and leaves it partly filled, with Pt), which ranks 0.15 J/m² behind: electron barrier 2.40 eV, hole barrier 3.64 eV, dipole +0.73 eV and work of separation 1.90 J/m², with a bare work function of 4.19 eV for YPt₃ and Pt–O nearest across (its joined cell's furthest atom, of O, moved 0.86 Å)"], "bonding": "shortest distance across 2.04 Å (Pt–O, the film's atom first); contacts within 1.17 times their covalent radii and 0.7 Å of both atoms' shortest: Pt–O 5.5 per nm² at 2.04–2.09 Å, Pt–Hf 2.7 per nm² at 2.59–2.63 Å", "structure": {"cell_A": [[0.0, 7.24, 0.0], [-10.074, 0.0, 0.0], [0.0, 0.0, 43.2]], "symbols": "O O O Hf Hf O O Hf Hf O O O O O O Hf Hf O O Hf Hf O O O O O O Hf Hf O O Hf Hf O O O O O O Hf Hf O O Hf Hf O O O O O O Hf Hf O O Hf Hf O O O O O O Hf Hf O O Hf Hf O O O O O O Hf Hf O O Hf Hf O O O O O O Hf Hf O O Hf Hf O O O O O O Hf Hf O O Hf Hf O O O O O O Hf Hf O O Hf Hf O O O Y Pt Pt Pt Y Pt Pt Pt Y Pt Pt Pt Y Pt Pt Pt Y Pt Pt Pt Y Pt Pt Pt Y Pt Pt Pt Y Pt Pt Pt Y Pt Pt Pt Y Pt Pt Pt Y Pt Pt Pt Y Pt Pt Pt", "substrate_atoms": 120, "positions_from_the_learned_potential_A": [[-3.82, 3.31, 7.29], [-1.64, 0.47, 7.32], [-1.22, 3.24, 7.46], [-5.0, 4.9, 7.73], [-5.1, 1.58, 7.77], [-4.19, 6.81, 7.81], [-1.77, 5.32, 8.62], [-2.51, 3.36, 9.04], [-2.5, 7.16, 9.06], [-3.76, 1.67, 9.39], [-4.29, 4.51, 9.49], [-1.22, 1.63, 9.5], [-3.78, 6.79, 10.87], [-1.81, 3.94, 10.91], [-1.26, 6.7, 11.01], [-5.02, 1.24, 11.18], [-5.06, 5.04, 11.33], [-4.33, 3.07, 11.77], [-1.82, 1.58, 12.22], [-2.52, 6.87, 12.72], [-2.52, 3.38, 12.85], [-3.78, 5.2, 13.0], [-4.34, 0.69, 13.07], [-1.26, 5.09, 13.11], [-3.78, 3.04, 14.51], [-1.82, 0.19, 14.55], [-1.26, 2.92, 14.62], [-5.03, 4.74, 14.77], [-5.03, 1.25, 14.9], [-4.34, 6.54, 15.4], [-1.82, 5.05, 15.84], [-2.52, 3.11, 16.34], [-2.52, 6.85, 16.47], [-3.78, 1.43, 16.62], [-4.34, 4.16, 16.69], [-1.26, 1.32, 16.73], [-3.78, 6.51, 18.13], [-1.82, 3.67, 18.17], [-1.26, 6.39, 18.24], [-5.03, 0.98, 18.39], [-5.03, 4.72, 18.51], [-4.34, 2.78, 19.01], [-1.8, 1.28, 19.47], [-2.52, 6.57, 19.94], [-2.52, 3.09, 20.07], [-3.79, 4.92, 20.22], [-4.29, 0.43, 20.33], [-1.27, 4.78, 20.37], [-3.78, 2.81, 21.75], [-1.74, 7.06, 21.77], [-1.28, 2.62, 21.85], [-5.09, 4.45, 22.08], [-5.05, 0.98, 22.12], [-4.34, 6.22, 22.63], [-1.78, 4.73, 23.28], [-2.57, 2.78, 23.53], [-2.59, 6.63, 23.58], [-3.74, 1.11, 23.64], [-4.32, 3.78, 23.96], [-1.3, 1.04, 23.95], [-8.86, 3.31, 7.29], [-6.67, 0.47, 7.32], [-6.25, 3.24, 7.46], [-10.04, 4.9, 7.73], [-0.06, 1.58, 7.77], [-9.23, 6.81, 7.81], [-6.81, 5.32, 8.62], [-7.55, 3.36, 9.04], [-7.53, 7.16, 9.06], [-8.8, 1.67, 9.39], [-9.32, 4.51, 9.49], [-6.26, 1.63, 9.5], [-8.82, 6.79, 10.87], [-6.85, 3.94, 10.91], [-6.3, 6.7, 11.01], [-10.05, 1.24, 11.18], [-0.02, 5.04, 11.33], [-9.37, 3.07, 11.77], [-6.86, 1.58, 12.22], [-7.55, 6.87, 12.72], [-7.55, 3.38, 12.85], [-8.81, 5.2, 13.0], [-9.38, 0.69, 13.07], [-6.29, 5.09, 13.11], [-8.81, 3.04, 14.51], [-6.86, 0.19, 14.55], [-6.29, 2.92, 14.62], [-10.07, 4.74, 14.77], [-10.07, 1.25, 14.9], [-9.38, 6.54, 15.4], [-6.86, 5.05, 15.84], [-7.55, 3.11, 16.34], [-7.55, 6.85, 16.47], [-8.81, 1.43, 16.62], [-9.38, 4.16, 16.69], [-6.29, 1.32, 16.73], [-8.81, 6.51, 18.13], [-6.86, 3.67, 18.17], [-6.29, 6.39, 18.24], [-10.07, 0.98, 18.39], [-10.07, 4.72, 18.51], [-9.37, 2.78, 19.01], [-6.83, 1.29, 19.49], [-7.56, 6.57, 19.95], [-7.57, 3.09, 20.07], [-8.83, 4.92, 20.23], [-9.33, 0.44, 20.33], [-6.31, 4.78, 20.38], [-8.81, 2.81, 21.77], [-6.8, 7.07, 21.78], [-6.33, 2.64, 21.87], [-0.04, 4.46, 22.08], [-10.07, 0.97, 22.16], [-9.35, 6.23, 22.66], [-6.81, 4.75, 23.31], [-7.61, 2.81, 23.56], [-7.6, 6.66, 23.63], [-8.78, 1.13, 23.71], [-9.39, 3.77, 23.96], [-6.32, 1.08, 23.96], [-0.44, 6.15, 35.91], [-8.83, 1.32, 35.71], [-1.29, 1.31, 34.6], [-9.65, 3.75, 34.59], [-8.83, 1.33, 33.01], [-0.43, 6.15, 33.12], [-9.66, 3.75, 31.61], [-1.28, 1.31, 31.62], [-0.43, 6.14, 30.2], [-8.84, 1.35, 30.13], [-1.25, 1.33, 28.72], [-9.65, 3.7, 28.7], [-8.85, 1.3, 27.12], [-0.46, 6.14, 27.38], [-9.61, 3.78, 25.98], [-1.4, 1.27, 26.01], [-3.79, 1.33, 35.91], [-2.11, 3.74, 35.71], [-4.64, 3.72, 34.6], [-2.94, 6.17, 34.59], [-2.11, 3.74, 33.01], [-3.79, 1.33, 33.12], [-2.94, 6.16, 31.61], [-4.64, 3.73, 31.62], [-3.8, 1.33, 30.19], [-2.1, 3.72, 30.17], [-4.62, 3.76, 28.72], [-2.97, 6.11, 28.88], [-2.09, 3.72, 27.27], [-3.81, 1.33, 27.38], [-2.94, 6.19, 26.15], [-4.59, 3.76, 25.97], [-7.15, 3.74, 35.91], [-5.47, 6.15, 35.71], [-8.0, 6.14, 34.6], [-6.29, 1.34, 34.59], [-5.47, 6.15, 33.01], [-7.15, 3.74, 33.12], [-6.3, 1.33, 31.61], [-8.0, 6.14, 31.62], [-7.14, 3.73, 30.18], [-5.47, 6.15, 30.18], [-7.97, 6.21, 28.85], [-6.33, 1.32, 28.72], [-5.49, 6.14, 27.26], [-7.09, 3.68, 27.32], [-6.24, 1.37, 26.0], [-8.08, 5.94, 26.15]], "relaxed_positions_A": [[-3.82, 3.31, 7.29], [-1.64, 0.47, 7.32], [-1.22, 3.24, 7.46], [-5.0, 4.9, 7.73], [-5.1, 1.58, 7.77], [-4.19, 6.81, 7.81], [-1.77, 5.32, 8.62], [-2.51, 3.36, 9.04], [-2.5, 7.16, 9.06], [-3.76, 1.67, 9.39], [-4.29, 4.51, 9.49], [-1.22, 1.63, 9.5], [-3.78, 6.79, 10.87], [-1.81, 3.94, 10.91], [-1.26, 6.7, 11.01], [-5.02, 1.24, 11.18], [-5.06, 5.04, 11.33], [-4.33, 3.07, 11.77], [-1.82, 1.58, 12.22], [-2.52, 6.87, 12.72], [-2.52, 3.38, 12.85], [-3.78, 5.2, 13.0], [-4.34, 0.69, 13.07], [-1.26, 5.09, 13.11], [-3.78, 3.04, 14.51], [-1.82, 0.19, 14.55], [-1.26, 2.92, 14.62], [-5.03, 4.74, 14.77], [-5.03, 1.25, 14.9], [-4.34, 6.54, 15.4], [-1.82, 5.05, 15.84], [-2.52, 3.11, 16.34], [-2.52, 6.85, 16.47], [-3.78, 1.43, 16.62], [-4.34, 4.16, 16.69], [-1.26, 1.32, 16.73], [-3.78, 6.51, 18.13], [-1.82, 3.67, 18.17], [-1.26, 6.39, 18.24], [-5.03, 0.98, 18.39], [-5.03, 4.72, 18.51], [-4.35, 2.78, 19.01], [-1.82, 1.28, 19.45], [-2.52, 6.56, 19.94], [-2.53, 3.08, 20.07], [-3.79, 4.92, 20.22], [-4.31, 0.41, 20.32], [-1.27, 4.77, 20.36], [-3.79, 2.8, 21.74], [-1.76, 7.06, 21.76], [-1.29, 2.6, 21.84], [-5.09, 4.44, 22.08], [-5.07, 0.97, 22.13], [-4.38, 6.22, 22.65], [-1.81, 4.72, 23.22], [-2.58, 2.77, 23.53], [-2.61, 6.61, 23.59], [-3.75, 1.11, 23.63], [-4.35, 3.75, 23.94], [-1.31, 1.04, 23.95], [-8.86, 3.31, 7.29], [-6.67, 0.47, 7.32], [-6.25, 3.24, 7.46], [-10.04, 4.9, 7.73], [-0.06, 1.58, 7.77], [-9.23, 6.81, 7.81], [-6.81, 5.32, 8.62], [-7.55, 3.36, 9.04], [-7.53, 7.16, 9.06], [-8.8, 1.67, 9.39], [-9.32, 4.51, 9.49], [-6.26, 1.63, 9.5], [-8.82, 6.79, 10.87], [-6.85, 3.94, 10.91], [-6.3, 6.7, 11.01], [-10.05, 1.24, 11.18], [-0.02, 5.04, 11.33], [-9.37, 3.07, 11.77], [-6.86, 1.58, 12.22], [-7.55, 6.87, 12.72], [-7.55, 3.38, 12.85], [-8.81, 5.2, 13.0], [-9.38, 0.69, 13.07], [-6.29, 5.09, 13.11], [-8.81, 3.04, 14.51], [-6.86, 0.19, 14.55], [-6.29, 2.92, 14.62], [-10.07, 4.74, 14.77], [-10.07, 1.25, 14.9], [-9.38, 6.54, 15.4], [-6.86, 5.05, 15.84], [-7.55, 3.11, 16.34], [-7.55, 6.85, 16.47], [-8.81, 1.43, 16.62], [-9.38, 4.16, 16.69], [-6.29, 1.32, 16.73], [-8.81, 6.51, 18.13], [-6.86, 3.67, 18.17], [-6.29, 6.39, 18.24], [-10.07, 0.98, 18.39], [-10.07, 4.72, 18.51], [-9.38, 2.78, 19.01], [-6.85, 1.28, 19.46], [-7.56, 6.57, 19.96], [-7.57, 3.09, 20.07], [-8.83, 4.92, 20.22], [-9.36, 0.41, 20.33], [-6.31, 4.79, 20.37], [-8.83, 2.79, 21.75], [-6.83, 7.08, 21.79], [-6.34, 2.63, 21.83], [-0.06, 4.45, 22.08], [-10.09, 0.96, 22.17], [-9.37, 6.21, 22.68], [-6.85, 4.73, 23.26], [-7.63, 2.8, 23.51], [-7.62, 6.64, 23.68], [-8.79, 1.12, 23.71], [-9.43, 3.72, 23.93], [-6.33, 1.1, 23.95], [-0.37, 6.16, 35.9], [-8.76, 1.33, 35.71], [-1.22, 1.32, 34.59], [-9.58, 3.76, 34.59], [-8.76, 1.33, 33.01], [-0.36, 6.16, 33.11], [-9.59, 3.76, 31.61], [-1.21, 1.32, 31.61], [-0.36, 6.15, 30.2], [-8.76, 1.35, 30.12], [-1.18, 1.35, 28.72], [-9.59, 3.7, 28.69], [-8.76, 1.29, 27.13], [-0.4, 6.15, 27.36], [-9.58, 3.73, 25.96], [-1.33, 1.26, 26.03], [-3.72, 1.34, 35.9], [-2.04, 3.74, 35.71], [-4.57, 3.73, 34.59], [-2.87, 6.18, 34.59], [-2.04, 3.75, 33.01], [-3.72, 1.33, 33.11], [-2.87, 6.17, 31.61], [-4.57, 3.74, 31.61], [-3.73, 1.35, 30.21], [-2.03, 3.74, 30.16], [-4.53, 3.78, 28.72], [-2.89, 6.16, 28.85], [-2.03, 3.73, 27.28], [-3.76, 1.33, 27.42], [-2.86, 6.19, 26.14], [-4.51, 3.77, 25.97], [-7.08, 3.75, 35.9], [-5.4, 6.16, 35.71], [-7.93, 6.14, 34.59], [-6.23, 1.35, 34.59], [-5.4, 6.16, 33.01], [-7.08, 3.75, 33.11], [-6.23, 1.34, 31.61], [-7.93, 6.15, 31.61], [-7.07, 3.74, 30.19], [-5.4, 6.17, 30.14], [-7.91, 6.19, 28.84], [-6.27, 1.32, 28.72], [-5.44, 6.15, 27.25], [-7.0, 3.67, 27.36], [-6.15, 1.4, 25.99], [-8.06, 5.87, 26.15]], "largest_force_eV_per_A": 0.021}, "run_times": ["structure search with the learned potential PET-MAD and D3 (168 atoms): 742 s on 16 vCPUs (AMD EPYC).", "r²SCAN+rVV10 potentials and edges of a bulk crystal in our DFT code (12 atoms): 10 s on 16 vCPUs (Intel Xeon).", "HSE06 band edges of a bulk crystal in our DFT code (12 atoms): 11 s on 16 vCPUs (AMD EPYC).", "r²SCAN+rVV10 relaxation of a slab in our DFT code, 7 runs (48 to 168 atoms): 47 to 789 s each on 16 vCPUs (Intel Xeon).", "r²SCAN+rVV10 single point of a slab in our DFT code, 3 runs (168 atoms): 310 to 464 s each on 60 vCPUs (Intel Xeon).", "r²SCAN+rVV10 single point of a slab in our DFT code, 4 runs (48 to 120 atoms): 66 to 307 s each on 16 vCPUs (Intel Xeon)."]}